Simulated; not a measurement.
{"title": "Diffusion of Cr through Ta₂C, as an interstitial", "series": ["Cr in conducting carbides, between the sites", "Guests in Ta₂C, between the sites"], "method": "Plane-wave PAW DFT in our DFT code, in a neutral periodic cell of the ideal crystal, of fixed size, at 0 K, with no zero-point energy or spin–orbit coupling. The learned potential PET-OMat-S 1.0 proposed starting structures, and gives none of the values. r²SCAN relaxed them with quicker settings: a 2×2×2 k-mesh, a smearing of 0.2 eV, coarser grids, larger cores for a host's late metals, and plane waves that fade out around 390 eV. r²SCAN's energies are single points at those structures, on a 6×6×6 mesh (interpolated from a coarser one) with that cutoff at 510 eV and a search for lower electronic and magnetic states, and are extrapolated from a smearing of 0.1 eV to none. PBEsol, RPBE and optB86b-vdW gave single points on the coarse mesh, with spin only where r²SCAN has moments and with those structures stretched to each one's own lattice, and take r²SCAN's correction for the mesh. Tantalum has 13 valence electrons.", "search": "The potential found 17 forms and tried 103 paths between them. r²SCAN then made 25 relaxations, screened the saddles that could matter by single points, and made 12 climbing-image elastic bands, from bent starts. No saddle's vibrations were calculated. The search lets the guest push out a host atom that stays near, but adds no other defect to the ideal crystal. This is diffusion through the perfect lattice, while in a real film grain boundaries are often much faster.", "definitions": "The migration barrier is the highest saddle of the lowest path found on which the guest can travel without end, over the defect's lowest form. The highest saddle over the guest's own element is the solution energy plus the barrier. The guest comes from body-centred cubic Cr, begun antiferromagnetic, whose atoms' moments, in μB, are 2.5 in r²SCAN, 0.0 in PBEsol, 1.4 in RPBE and 0.8 in optB86b-vdW. The host's formation energy takes its carbon from diamond. A relaxation volume is by how much the defect would swell the crystal at a fixed shape (which the bulk modulus also assumes), and directions are on the conventional cell's three axes.", "known_errors": "Interstitials' barriers in compounds haven't been checked against measurements. In tests, a final mesh 1.6 times as dense moved 9 barriers by 0.01 eV on average (0.4% of their size, and 0.03 eV at most), and 21 vacancies' formation energies by 0.03 eV on average (1.4% of their size, and 0.13 eV at most). Cells of twice the size moved 14 barriers by 0.09 eV on average (3.0% of their size, and 0.39 eV at most), and 12 vacancies' formation energies by 0.07 eV on average (2.3% of their size, and 0.29 eV at most). VASP in our DFT code's place moved 7 barriers by 0.01 eV on average (0.3% of their size, and 0.02 eV at most), and 4 vacancies' formation energies by 0.01 eV on average (0.3% of their size, and 0.02 eV at most). The search can miss a lower path or form. Of 53 routes that a test searched again, twice as hard and with other potentials, 4 ended with a saddle or a resting form over 0.1 eV lower, and 2 with one that much higher, by up to 23% of the barrier. ", "host": {"name": "Ta₂C", "structure": "anti-CdI₂ type", "space_group": "P-3m1 (164)", "r²SCAN lattice constants, Å": [3.11, 3.11, 4.942], "r²SCAN bulk modulus, GPa": 270, "supercell": "108 sites, at least 11.85 Å from their images", "formation energy, eV per atom": {"r²SCAN": -0.73, "PBEsol": -0.67, "RPBE": -0.66, "optB86b-vdW": -0.66}, "r²SCAN mean Bader charges, e": {"Ta": 1.0, "C": -2.01}, "r²SCAN chemical potentials, in eV from the pure elements'": {"Ta-rich": {"Ta": 0.0, "C": -2.19}, "C-rich": {"Ta": -1.1, "C": 0.0}}}, "values": {"migration barrier, eV": {"r²SCAN": 2.92, "PBEsol": 2.97, "RPBE": 2.88, "optB86b-vdW": 2.89}, "solution energy, eV": {"r²SCAN": 5.45, "PBEsol": 4.86, "RPBE": 4.95, "optB86b-vdW": 4.83}, "highest saddle over the guest's own element, eV": {"r²SCAN": 8.37, "PBEsol": 7.83, "RPBE": 7.83, "optB86b-vdW": 7.72}, "directions": "That barrier is for travel within the (0 0 1) plane or any equivalent.", "migration barrier in all three dimensions (an upper bound), eV": {"r²SCAN": 4.14, "PBEsol": 4.15, "RPBE": 4.01, "optB86b-vdW": 4.06}, "agreement": "r²SCAN, PBEsol, RPBE and optB86b-vdW put the migration barrier from 2.88 to 2.97 eV, a spread of 3% of r²SCAN's value."}, "rates": {"about": "Each is log₁₀ of a rate in s⁻¹, as ν exp(−E/kT) with that functional's energy. ν is 5.7 THz, the frequency in a sine-shaped well of the limiting hop's r²SCAN height, length and mass. That leaves out the entropy and the number of equivalent hops, which can add two or more decades, and an error of 0.1 eV is 0.75 decades at 400 °C.", "one interstitial's passages over the highest saddle": {"100 °C": {"r²SCAN": -26.7, "PBEsol": -27.4, "RPBE": -26.1, "optB86b-vdW": -26.2}, "400 °C": {"r²SCAN": -9.1, "PBEsol": -9.5, "RPBE": -8.8, "optB86b-vdW": -8.8}, "800 °C": {"r²SCAN": -1.0, "PBEsol": -1.2, "RPBE": -0.8, "optB86b-vdW": -0.8}}}, "the lowest form, in r²SCAN": {"form": "The guest lies off the sites, 2.17 Å from the nearest.", "guest's nearest atoms' distances, Å": {"Ta": [2.35, 2.35, 2.35, 2.35, 2.35, 2.35], "C": [2.41, 2.41]}, "guest's Bader charge, e": -0.95, "guest's Bader volume, Å³": 13.8, "guest's moment, μB": 0.0, "relaxation volume, Å³": 15.6, "atoms around the guest (x y z from it, Å)": "Ta 1.69 0.97 1.31; Ta -1.69 0.98 1.31; Ta 0.00 -1.95 1.31; Ta -1.69 -0.98 -1.31; Ta 0.00 1.95 -1.31; Ta 1.69 -0.97 -1.31; C 0.00 0.00 2.41; C 0.00 0.00 -2.41"}, "the highest saddle, in r²SCAN": {"on a hop in which": "the guest moves 2.21 Å and an atom of Ta moves 1.01 Å", "guest's nearest atoms' distances, Å": {"C": [2.04, 2.55], "Ta": [2.06, 2.2, 2.37, 2.62]}, "guest's Bader charge, e": -0.27, "guest's Bader volume, Å³": 12.0, "guest's moment, μB": 0.0, "relaxation volume, Å³": 17.3, "atoms around the guest (x y z from it, Å)": "C 0.34 1.06 -1.71; Ta -2.00 0.34 -0.33; Ta 2.14 0.14 -0.48; Ta 0.33 -0.86 2.19; C -1.28 -1.55 -1.57; Ta 0.35 -2.57 -0.39; Ta 0.28 2.77 -0.46; Ta 0.28 -0.74 -2.88; Ta -1.25 1.90 2.03; C 1.90 -1.68 -1.70; Ta 1.81 1.88 1.99; C 0.29 1.01 3.32"}, "path": {"about": "Energies here are r²SCAN's with the quicker settings, over form A, which is the lowest with the final ones. These hops can be repeated without end, and each round advances the guest by 3.11 Å along [1 1 0] on average.", "forms": {"A": {"energy, eV": 0.0, "form": "The guest lies off the sites, 2.17 Å from the nearest."}, "B": {"energy, eV": 2.8, "form": "The guest lies off the sites, 1.07 Å from the nearest. Empty or shared site: Ta (1.1 Å from the guest). An atom of Ta lies off the sites, 2.05 Å from the guest."}}, "hops": [{"from": "A", "to": "B", "in which": "the guest moves 2.21 Å and an atom of Ta moves 1.01 Å", "top, eV": 2.94}, {"from": "B", "to": "B", "in which": "the guest moves 0.43 Å and an atom of Ta moves 0.35 Å", "top, eV": 2.85}, {"from": "B", "to": "A", "in which": "the guest moves 2.21 Å and an atom of Ta moves 1.01 Å", "top, eV": 2.94}]}, "run_times": ["r²SCAN relaxation of the perfect supercell, in our DFT code (108 atoms): 64 s on 16 vCPUs (AMD EPYC).", "r²SCAN single points at the full cutoff, on the fine mesh with a search for lower electronic states, and on the coarse mesh, in our DFT code (108 atoms): 461 s on 32 vCPUs (AMD EPYC).", "single points in PBEsol, RPBE, optB86b-vdW, in our DFT code (108 atoms): 169 s on 8 vCPUs (AMD EPYC).", "relaxations of a reference crystal or molecule in each functional, in our DFT code, 8 runs (1 to 8 atoms): 5 to 44 s each on 8 vCPUs (AMD EPYC).", "a search for forms and paths with the learned potential PET-OMat-S 1.0, which only proposes structures, 2 runs (109 atoms): 1,127 to 1,418 s each on 8 vCPUs (AMD EPYC).", "a stretch of the search for the lowest path, which is many r²SCAN relaxations and elastic bands, in our DFT code (109 atoms): 425 s on one H100.", "r²SCAN single points at the full cutoff, on the fine mesh with a search for lower electronic states, and on the coarse mesh, in our DFT code, 5 runs (109 atoms): 38 to 45 s each on one H100.", "single points in PBEsol, RPBE, optB86b-vdW, in our DFT code (109 atoms): 39 s on one H100."]}